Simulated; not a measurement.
{"material": "Pnma CaH₂(100) on Pmc2₁ InGaN₂(110) [wurtzite (10-10)]", "family": "junctions of semiconductors and insulators", "design": {"substrate": "InGaN2", "film": "CaH2", "fit": 1}, "method": "One abrupt interface between two stoichiometric slabs in vacuum, at 0 K, with the film strained to the substrate. Indices are on the axes of each space group's standard setting. Each crystal was relaxed beforehand in r²SCAN+rVV10 in VASP. The learned potential PET-MAD ranked its faces and endings, and with D3 chose the arrangement, and but for magnetic metals and some other magnets set the film's thinning and inner displacements and each slab's far face, which DFT holds as they are. r²SCAN+rVV10 in our DFT code (PAW, 480 eV, dipole correction) relaxed up to 6 Å on each side of the interface, and the same atoms of each slab alone, for up to three pairs of endings. The values are those of the pair with the highest work of separation less the cost of its two cuts, which is the potential's less what the bare slabs gain in DFT. Band edges are those of the unstrained bulk crystals in HSE06, plus any spin–orbit shift from r²SCAN in VASP, lined up by the atoms' potentials in each slab's middle, and followed to the interface along any field there.", "check_against_measurements": {"summary": "The valence offsets were compared with published measurements on 103 pairs, whatever face was measured, and the conduction offsets on 40, many of them derived from measured gaps. They were 0.91 and 0.93 eV off (root mean square). Half of the valence offsets were within 0.38 eV, but 19 missed by over 1 eV, and the worst by 3.9 eV. Sorted afterwards, those with a face that is said to be made neutral by a partly filled plane, or with a warning of a field, did no better than predicting no change, and those with a gap of over 6 eV were about 1.2 eV off. The work and the dipole are unchecked. About a fifth of the library was added after this comparison: most of its magnets, ordered alloys and semimetals, every crystal of over 24 atoms, and those with Pr, Nd or a noble gas.", "properties": {"valence offset": {"bar": "missed, with a mean error in a change of 0.92 eV, against a bar of 0.35 and 1.76 for predicting no change", "least_change_taken_as_resolved": "0.95 eV"}, "conduction offset": {"bar": "missed, with a mean error in a change of 0.70 eV, against a bar of 0.35 and 1.42 for predicting no change", "least_change_taken_as_resolved": "0.95 eV"}}}, "warnings": ["InGaN₂ is a small ordered cell, which stands for a crystal whose mixed atoms are usually disordered. Its gap and band edges may differ from a random one's by a few tenths of an eV.", "Nothing tests how far the two crystals would react in time, or whether this interface could be grown. Other faces, endings or oxygen contents can give very different values."], "caution": "Some of these results are doubtful; see the notes after them.", "substrate": {"formula": "InGaN2", "space_group": "Pmc2_1", "lattice_lengths_A": [3.341, 5.848, 5.45], "face": "(110)", "cells_in_the_ending": 1, "outer_planes_before_relaxing": "InGaN₂, InGaN₂ at 1.0 Å, InGaN₂ at 3.0 Å", "on_the_relaxed_bare_face": "each element's outermost atom lies at a depth of 0.0 Å for N, 0.1 Å for In and 0.4 Å for Ga", "hse06_gap_eV": 1.59, "r2scan_rvv10_gap_without_spin_orbit_coupling_eV": 0.82, "spin_orbit_coupling_included": true, "bare_ionisation_energy_eV": 5.95, "bare_electron_affinity_eV": 4.36}, "film": {"formula": "CaH2", "space_group": "Pnma", "lattice_lengths_A": [5.885, 3.543, 6.763], "face": "(100)", "cells_in_the_ending": 1, "outer_planes_before_relaxing": "H, H at 0.7 Å, Ca₂ at 1.3 Å, H at 1.9 Å", "on_the_relaxed_bare_face": "each element's outermost atom lies at a depth of 0.0 Å for H and 0.8 Å for Ca", "note": "The lattice lengths are the unstrained crystal's, and the bare levels the strained film's.", "hse06_gap_eV": 4.13, "r2scan_rvv10_gap_without_spin_orbit_coupling_eV": 3.54, "spin_orbit_coupling_included": false, "bare_ionisation_energy_eV": 5.9, "bare_electron_affinity_eV": 1.77}, "fit": "3 cells of CaH₂(100) on 2 of InGaN₂(110), with [001] along [1-10], in 73.4 Å² and 254 atoms; the film is strained by +2.5% and −0.4% in the plane and −0.3% along its normal", "values": {"valence_offset_eV": -1.0, "conduction_offset_eV": 1.54, "work_of_separation_J_per_m2": 1.53, "shortest_distance_across_A": 1.65, "interface_dipole_eV": -1.06, "alignment": "straddling (type I), with the lower conduction edge in InGaN₂ and the higher valence edge in InGaN₂"}, "standard_errors": {}, "definitions": {"valence_offset_eV": "The film's valence edge less the substrate's.", "conduction_offset_eV": "The film's conduction edge less the substrate's.", "work_of_separation_J_per_m2": "The energy to part the interface into two relaxed slabs, with the film still strained.", "shortest_distance_across_A": "The shortest distance between an atom of the substrate and one of the film.", "interface_dipole_eV": "How far joining raises the film's levels against the substrate's, from where a common vacuum level puts them."}, "search": ["the learned potential PET-MAD, with D3's dispersion, relaxed 32 placings, and has a work of separation of 1.45 J/m² for this one", "InGaN₂ ends, before relaxing and in one cell of its face, in InGaN₂, InGaN₂ at 1.0 Å, InGaN₂ at 3.0 Å", "CaH₂ ends, before relaxing and in one cell of its face, in H, H at 0.7 Å, Ca₂ at 1.3 Å, H at 1.9 Å", "InGaN₂'s indices are on its ordered cell's axes, and its (110) is the (10-10) face of its parent wurtzite"], "other_endings": [], "bonding": "shortest distance across 1.65 Å (H–Ga, the film's atom first); contacts within 1.17 times their covalent radii and 0.7 Å of both atoms' shortest: H–Ga 2.7 per nm² at 1.65 Å, H–In 2.7 per nm² at 1.87–2.01 Å, Ca–N 5.4 per nm² at 2.35–2.62 Å", "structure": {"cell_A": [[0.0, 6.736, 0.0], [-10.899, 0.0, 0.0], [0.0, 0.0, 56.0]], "symbols": "N In Ga N N Ga In N N In Ga N N Ga In N N In Ga N N Ga In N N In Ga N N Ga In N N In Ga N N Ga In N N In Ga N N Ga In N N In Ga N N Ga In N N In Ga N N Ga In N N In Ga N N Ga In N N In Ga N N Ga In N N In Ga N N Ga In N N In Ga N N Ga In N N In Ga N N Ga In N N In Ga N N Ga In N N In Ga N N Ga In N N In Ga N N Ga In N H H Ca Ca H H H H Ca Ca H H H H Ca Ca H H H H Ca Ca H H H H Ca Ca H H H H Ca Ca H H H H Ca Ca H H H H Ca Ca H H H H Ca Ca H H H H Ca Ca H H H H Ca Ca H H H H Ca Ca H H H H Ca Ca H H H H Ca Ca H H H H Ca Ca H H H H Ca Ca H H H H Ca Ca H H H H Ca Ca H H H H Ca Ca H H H H Ca Ca H H H H Ca Ca H H", "substrate_atoms": 128, "positions_from_the_learned_potential_A": [[-0.55, 2.8, 6.87], [-2.59, 2.74, 6.97], [-2.58, 6.05, 7.19], [-0.8, 5.94, 6.85], [-3.53, 4.49, 7.67], [-5.49, 4.43, 7.7], [-5.47, 0.95, 7.7], [-3.32, 0.94, 7.86], [-0.55, 4.47, 9.68], [-2.72, 4.39, 9.74], [-2.7, 0.98, 9.79], [-0.78, 0.87, 9.76], [-3.51, 6.16, 10.6], [-5.46, 6.08, 10.66], [-5.47, 2.64, 10.67], [-3.29, 2.58, 10.74], [-0.55, 6.12, 12.56], [-2.72, 6.06, 12.59], [-2.72, 2.63, 12.63], [-0.77, 2.55, 12.68], [-3.5, 1.09, 13.51], [-5.44, 1.0, 13.56], [-5.45, 4.31, 13.6], [-3.28, 4.25, 13.63], [-0.55, 1.04, 15.46], [-2.72, 0.98, 15.49], [-2.72, 4.29, 15.53], [-0.77, 4.2, 15.58], [-3.5, 2.75, 16.41], [-5.44, 2.66, 16.46], [-5.45, 5.96, 16.5], [-3.28, 5.91, 16.53], [-0.55, 2.7, 18.36], [-2.72, 2.64, 18.4], [-2.72, 5.95, 18.43], [-0.77, 5.86, 18.48], [-3.5, 4.4, 19.31], [-5.44, 4.32, 19.36], [-5.45, 0.88, 19.4], [-3.28, 0.83, 19.43], [-0.55, 4.36, 21.26], [-2.72, 4.3, 21.3], [-2.72, 0.87, 21.33], [-0.77, 0.78, 21.38], [-3.5, 6.06, 22.22], [-5.44, 5.97, 22.26], [-5.45, 2.54, 22.3], [-3.28, 2.49, 22.33], [-0.56, 6.03, 24.16], [-2.74, 5.96, 24.22], [-2.73, 2.52, 24.21], [-0.79, 2.45, 24.26], [-3.51, 1.0, 25.14], [-5.45, 0.89, 25.14], [-5.48, 4.23, 25.2], [-3.31, 4.11, 25.19], [-0.58, 1.03, 27.01], [-2.76, 0.96, 27.15], [-2.75, 4.13, 27.06], [-0.8, 4.1, 27.09], [-3.51, 2.69, 28.22], [-5.42, 2.58, 27.91], [-5.38, 5.93, 28.16], [-3.2, 5.77, 27.96], [-6.0, 2.8, 6.87], [-8.04, 2.74, 6.97], [-8.03, 6.05, 7.19], [-6.25, 5.94, 6.85], [-8.98, 4.49, 7.67], [-0.04, 4.43, 7.7], [-0.02, 0.95, 7.7], [-8.77, 0.94, 7.86], [-6.0, 4.47, 9.68], [-8.17, 4.39, 9.74], [-8.15, 0.98, 9.79], [-6.23, 0.87, 9.76], [-8.96, 6.16, 10.6], [-0.01, 6.08, 10.66], [-0.02, 2.64, 10.67], [-8.74, 2.58, 10.74], [-6.0, 6.12, 12.56], [-8.17, 6.06, 12.59], [-8.17, 2.63, 12.63], [-6.22, 2.55, 12.68], [-8.95, 1.09, 13.51], [-10.89, 1.0, 13.56], [-10.9, 4.31, 13.6], [-8.73, 4.25, 13.63], [-6.0, 1.04, 15.46], [-8.17, 0.98, 15.49], [-8.17, 4.29, 15.53], [-6.22, 4.2, 15.58], [-8.95, 2.75, 16.41], [-10.89, 2.66, 16.46], [-10.9, 5.96, 16.5], [-8.73, 5.91, 16.53], [-6.0, 2.7, 18.36], [-8.17, 2.64, 18.4], [-8.17, 5.95, 18.43], [-6.22, 5.86, 18.48], [-8.95, 4.4, 19.31], [-10.89, 4.32, 19.36], [-10.9, 0.88, 19.4], [-8.73, 0.83, 19.43], [-6.0, 4.36, 21.26], [-8.17, 4.3, 21.3], [-8.17, 0.87, 21.33], [-6.22, 0.78, 21.38], [-8.95, 6.06, 22.22], [-10.89, 5.97, 22.26], [-10.9, 2.54, 22.3], [-8.73, 2.49, 22.33], [-6.02, 6.03, 24.16], [-8.19, 5.97, 24.22], [-8.16, 2.52, 24.23], [-6.22, 2.45, 24.29], [-8.95, 1.01, 25.15], [-10.89, 0.92, 25.12], [-10.88, 4.22, 25.13], [-8.71, 4.12, 25.24], [-6.03, 0.94, 27.04], [-8.22, 0.89, 27.17], [-8.2, 4.18, 27.16], [-6.24, 4.17, 27.23], [-8.91, 2.67, 28.28], [-10.83, 2.62, 27.93], [-0.11, 5.92, 27.92], [-8.9, 5.77, 28.0], [-2.27, 3.14, 49.15], [-2.28, 0.4, 48.89], [-0.46, 1.85, 48.31], [-2.28, 5.08, 47.96], [-0.46, 3.97, 47.44], [-0.46, 6.58, 46.81], [-2.28, 2.26, 46.48], [-2.28, 4.89, 45.73], [-0.46, 3.65, 45.22], [-2.28, 0.32, 45.14], [-0.46, 1.51, 44.54], [-0.46, 5.59, 43.86], [-2.28, 3.2, 43.57], [-2.28, 0.54, 42.87], [-0.46, 1.76, 42.31], [-2.28, 5.13, 42.19], [-0.46, 3.91, 41.63], [-0.46, 6.57, 40.93], [-2.28, 2.22, 40.64], [-2.28, 4.88, 39.93], [-0.46, 3.66, 39.38], [-2.28, 0.29, 39.26], [-0.46, 1.51, 38.7], [-0.46, 5.59, 38.0], [-2.28, 3.2, 37.7], [-2.28, 0.54, 37.0], [-0.46, 1.76, 36.44], [-2.28, 5.13, 36.32], [-0.46, 3.91, 35.77], [-0.46, 6.57, 35.06], [-2.28, 2.22, 34.77], [-2.23, 4.86, 34.11], [-0.47, 3.67, 33.46], [-2.3, 0.24, 33.4], [-0.45, 1.47, 32.99], [-0.46, 5.8, 32.3], [-2.06, 3.08, 31.73], [-2.36, 0.34, 31.03], [-0.45, 1.29, 30.84], [-2.69, 4.94, 30.11], [-0.71, 2.79, 29.39], [-0.49, 5.85, 29.76], [-5.91, 3.14, 49.15], [-5.91, 0.4, 48.89], [-4.09, 1.85, 48.31], [-5.91, 5.08, 47.96], [-4.1, 3.97, 47.44], [-4.09, 6.58, 46.81], [-5.91, 2.26, 46.48], [-5.91, 4.89, 45.73], [-4.1, 3.65, 45.22], [-5.91, 0.32, 45.14], [-4.1, 1.51, 44.54], [-4.1, 5.59, 43.86], [-5.91, 3.2, 43.57], [-5.91, 0.54, 42.87], [-4.1, 1.76, 42.31], [-5.91, 5.13, 42.19], [-4.1, 3.91, 41.63], [-4.1, 6.57, 40.93], [-5.91, 2.22, 40.64], [-5.91, 4.88, 39.93], [-4.1, 3.66, 39.38], [-5.91, 0.29, 39.26], [-4.1, 1.51, 38.7], [-4.1, 5.59, 38.0], [-5.91, 3.2, 37.7], [-5.91, 0.54, 37.0], [-4.1, 1.76, 36.44], [-5.91, 5.13, 36.32], [-4.1, 3.91, 35.77], [-4.1, 6.57, 35.06], [-5.91, 2.22, 34.77], [-5.94, 4.78, 33.72], [-3.93, 3.66, 33.48], [-5.9, 0.41, 33.52], [-4.08, 1.57, 32.85], [-4.07, 5.77, 32.45], [-7.38, 3.62, 31.19], [-5.93, 0.72, 31.38], [-4.04, 1.66, 30.5], [-5.9, 5.2, 31.26], [-4.38, 3.7, 31.21], [-4.57, 6.2, 29.98], [-9.54, 3.14, 49.15], [-9.54, 0.4, 48.89], [-7.73, 1.85, 48.31], [-9.55, 5.08, 47.96], [-7.73, 3.97, 47.44], [-7.73, 6.58, 46.81], [-9.55, 2.26, 46.48], [-9.55, 4.89, 45.73], [-7.73, 3.65, 45.22], [-9.55, 0.32, 45.14], [-7.73, 1.51, 44.54], [-7.73, 5.59, 43.86], [-9.55, 3.2, 43.57], [-9.55, 0.54, 42.87], [-7.73, 1.76, 42.31], [-9.55, 5.13, 42.19], [-7.73, 3.91, 41.63], [-7.73, 6.57, 40.93], [-9.55, 2.22, 40.64], [-9.55, 4.88, 39.93], [-7.73, 3.66, 39.38], [-9.55, 0.29, 39.26], [-7.73, 1.51, 38.7], [-7.73, 5.59, 38.0], [-9.55, 3.2, 37.7], [-9.55, 0.54, 37.0], [-7.73, 1.76, 36.44], [-9.55, 5.13, 36.32], [-7.73, 3.91, 35.77], [-7.73, 6.57, 35.06], [-9.55, 2.22, 34.77], [-9.58, 4.84, 34.1], [-7.9, 3.62, 33.46], [-9.53, 0.22, 33.39], [-7.76, 1.53, 32.82], [-7.84, 5.69, 32.31], [-9.78, 3.09, 31.72], [-9.44, 0.31, 31.01], [-7.78, 1.6, 30.4], [-9.04, 4.9, 30.18], [-5.93, 2.36, 29.48], [-6.95, 6.07, 29.59]], "relaxed_positions_A": [[-0.55, 2.8, 6.87], [-2.59, 2.74, 6.97], [-2.58, 6.05, 7.19], [-0.8, 5.94, 6.85], [-3.53, 4.49, 7.67], [-5.49, 4.43, 7.7], [-5.47, 0.95, 7.7], [-3.32, 0.94, 7.86], [-0.55, 4.47, 9.68], [-2.72, 4.39, 9.74], [-2.7, 0.98, 9.79], [-0.78, 0.87, 9.76], [-3.51, 6.16, 10.6], [-5.46, 6.08, 10.66], [-5.47, 2.64, 10.67], [-3.29, 2.58, 10.74], [-0.55, 6.12, 12.56], [-2.72, 6.06, 12.59], [-2.72, 2.63, 12.63], [-0.77, 2.55, 12.68], [-3.5, 1.09, 13.51], [-5.44, 1.0, 13.56], [-5.45, 4.31, 13.6], [-3.28, 4.25, 13.63], [-0.55, 1.04, 15.46], [-2.72, 0.98, 15.49], [-2.72, 4.29, 15.53], [-0.77, 4.2, 15.58], [-3.5, 2.75, 16.41], [-5.44, 2.66, 16.46], [-5.45, 5.96, 16.5], [-3.28, 5.91, 16.53], [-0.55, 2.7, 18.36], [-2.72, 2.64, 18.4], [-2.72, 5.95, 18.43], [-0.77, 5.86, 18.48], [-3.5, 4.4, 19.31], [-5.44, 4.32, 19.36], [-5.45, 0.88, 19.4], [-3.28, 0.83, 19.43], [-0.55, 4.36, 21.26], [-2.72, 4.3, 21.3], [-2.72, 0.87, 21.33], [-0.77, 0.78, 21.38], [-3.5, 6.06, 22.22], [-5.44, 5.97, 22.26], [-5.45, 2.54, 22.3], [-3.28, 2.49, 22.33], [-0.56, 6.03, 24.15], [-2.74, 5.96, 24.22], [-2.73, 2.51, 24.21], [-0.79, 2.45, 24.26], [-3.51, 1.0, 25.14], [-5.45, 0.89, 25.14], [-5.48, 4.23, 25.21], [-3.32, 4.11, 25.18], [-0.59, 1.02, 27.0], [-2.76, 0.95, 27.16], [-2.76, 4.12, 27.06], [-0.8, 4.1, 27.09], [-3.51, 2.69, 28.22], [-5.43, 2.57, 27.91], [-5.39, 5.94, 28.17], [-3.21, 5.76, 27.95], [-6.0, 2.8, 6.87], [-8.04, 2.74, 6.97], [-8.03, 6.05, 7.19], [-6.25, 5.94, 6.85], [-8.98, 4.49, 7.67], [-0.04, 4.43, 7.7], [-0.02, 0.95, 7.7], [-8.77, 0.94, 7.86], [-6.0, 4.47, 9.68], [-8.17, 4.39, 9.74], [-8.15, 0.98, 9.79], [-6.23, 0.87, 9.76], [-8.96, 6.16, 10.6], [-0.01, 6.08, 10.66], [-0.02, 2.64, 10.67], [-8.74, 2.58, 10.74], [-6.0, 6.12, 12.56], [-8.17, 6.06, 12.59], [-8.17, 2.63, 12.63], [-6.22, 2.55, 12.68], [-8.95, 1.09, 13.51], [-10.89, 1.0, 13.56], [-10.9, 4.31, 13.6], [-8.73, 4.25, 13.63], [-6.0, 1.04, 15.46], [-8.17, 0.98, 15.49], [-8.17, 4.29, 15.53], [-6.22, 4.2, 15.58], [-8.95, 2.75, 16.41], [-10.89, 2.66, 16.46], [-10.9, 5.96, 16.5], [-8.73, 5.91, 16.53], [-6.0, 2.7, 18.36], [-8.17, 2.64, 18.4], [-8.17, 5.95, 18.43], [-6.22, 5.86, 18.48], [-8.95, 4.4, 19.31], [-10.89, 4.32, 19.36], [-10.9, 0.88, 19.4], [-8.73, 0.83, 19.43], [-6.0, 4.36, 21.26], [-8.17, 4.3, 21.3], [-8.17, 0.87, 21.33], [-6.22, 0.78, 21.38], [-8.95, 6.06, 22.22], [-10.89, 5.97, 22.26], [-10.9, 2.54, 22.3], [-8.73, 2.49, 22.33], [-6.02, 6.02, 24.15], [-8.19, 5.97, 24.22], [-8.16, 2.52, 24.23], [-6.22, 2.45, 24.29], [-8.95, 1.0, 25.14], [-10.9, 0.92, 25.12], [-10.87, 4.21, 25.14], [-8.71, 4.11, 25.23], [-6.03, 0.93, 27.03], [-8.22, 0.89, 27.17], [-8.2, 4.17, 27.17], [-6.24, 4.17, 27.24], [-8.91, 2.67, 28.29], [-10.83, 2.61, 27.93], [-0.11, 5.91, 27.91], [-8.9, 5.77, 28.0], [-2.27, 3.13, 49.18], [-2.28, 0.4, 48.92], [-0.46, 1.85, 48.34], [-2.28, 5.08, 47.99], [-0.46, 3.97, 47.46], [-0.46, 6.58, 46.84], [-2.28, 2.26, 46.51], [-2.28, 4.88, 45.76], [-0.46, 3.65, 45.24], [-2.28, 0.31, 45.17], [-0.46, 1.5, 44.56], [-0.46, 5.58, 43.89], [-2.28, 3.2, 43.6], [-2.28, 0.54, 42.89], [-0.46, 1.76, 42.34], [-2.28, 5.13, 42.22], [-0.46, 3.9, 41.66], [-0.46, 6.57, 40.96], [-2.28, 2.22, 40.66], [-2.28, 4.88, 39.96], [-0.46, 3.66, 39.4], [-2.28, 0.29, 39.28], [-0.46, 1.51, 38.73], [-0.46, 5.58, 38.02], [-2.28, 3.2, 37.73], [-2.28, 0.54, 37.03], [-0.46, 1.76, 36.47], [-2.28, 5.13, 36.35], [-0.46, 3.9, 35.79], [-0.46, 6.57, 35.09], [-2.28, 2.22, 34.8], [-2.23, 4.87, 34.12], [-0.46, 3.68, 33.47], [-2.29, 0.25, 33.42], [-0.45, 1.48, 33.01], [-0.45, 5.81, 32.3], [-2.04, 3.09, 31.72], [-2.35, 0.33, 31.02], [-0.44, 1.28, 30.86], [-2.68, 4.94, 30.09], [-0.7, 2.77, 29.38], [-0.48, 5.86, 29.74], [-5.91, 3.13, 49.18], [-5.91, 0.4, 48.92], [-4.09, 1.85, 48.34], [-5.91, 5.08, 47.99], [-4.09, 3.97, 47.46], [-4.09, 6.58, 46.84], [-5.91, 2.26, 46.51], [-5.91, 4.88, 45.76], [-4.09, 3.65, 45.24], [-5.91, 0.31, 45.17], [-4.09, 1.5, 44.56], [-4.09, 5.58, 43.89], [-5.91, 3.2, 43.6], [-5.91, 0.54, 42.89], [-4.09, 1.76, 42.34], [-5.91, 5.13, 42.22], [-4.09, 3.9, 41.66], [-4.09, 6.57, 40.96], [-5.91, 2.22, 40.66], [-5.91, 4.88, 39.96], [-4.09, 3.66, 39.4], [-5.91, 0.29, 39.28], [-4.09, 1.51, 38.73], [-4.09, 5.58, 38.02], [-5.91, 3.2, 37.73], [-5.91, 0.54, 37.03], [-4.09, 1.76, 36.47], [-5.91, 5.13, 36.35], [-4.09, 3.9, 35.79], [-4.09, 6.57, 35.09], [-5.91, 2.22, 34.8], [-5.93, 4.78, 33.7], [-3.92, 3.67, 33.5], [-5.9, 0.42, 33.54], [-4.07, 1.57, 32.86], [-4.06, 5.77, 32.46], [-7.38, 3.62, 31.2], [-5.93, 0.73, 31.38], [-4.02, 1.67, 30.5], [-5.9, 5.21, 31.28], [-4.37, 3.71, 31.2], [-4.58, 6.22, 29.99], [-9.54, 3.13, 49.18], [-9.54, 0.4, 48.92], [-7.72, 1.85, 48.34], [-9.54, 5.08, 47.99], [-7.73, 3.97, 47.46], [-7.72, 6.58, 46.84], [-9.54, 2.26, 46.51], [-9.54, 4.88, 45.76], [-7.73, 3.65, 45.24], [-9.54, 0.31, 45.17], [-7.73, 1.5, 44.56], [-7.73, 5.58, 43.89], [-9.54, 3.2, 43.6], [-9.54, 0.54, 42.89], [-7.73, 1.76, 42.34], [-9.54, 5.13, 42.22], [-7.73, 3.9, 41.66], [-7.73, 6.57, 40.96], [-9.54, 2.22, 40.66], [-9.54, 4.88, 39.96], [-7.73, 3.66, 39.4], [-9.54, 0.29, 39.28], [-7.73, 1.51, 38.73], [-7.73, 5.58, 38.02], [-9.54, 3.2, 37.73], [-9.54, 0.54, 37.03], [-7.73, 1.76, 36.47], [-9.54, 5.13, 36.35], [-7.73, 3.9, 35.79], [-7.73, 6.57, 35.09], [-9.54, 2.22, 34.8], [-9.58, 4.85, 34.12], [-7.9, 3.62, 33.49], [-9.52, 0.23, 33.41], [-7.76, 1.53, 32.83], [-7.84, 5.7, 32.33], [-9.79, 3.1, 31.7], [-9.43, 0.31, 31.01], [-7.79, 1.62, 30.41], [-9.03, 4.91, 30.17], [-5.94, 2.34, 29.47], [-6.93, 6.06, 29.58]], "largest_force_eV_per_A": 0.056}, "notes_on_the_results": {"warnings": ["The joined cell has rearranged, moving an atom of H in CaH₂ by 2.4 Å, and another search could end elsewhere.", "The crystals have begun to react or mix, and the values include that. These atoms have lost at least half of their shortest bonds to their own crystal, and are bonded to the other: 1 H of CaH₂ (from Ca to Ga)."]}, "run_times": ["structure search with the learned potential PET-MAD and D3 (254 atoms): 452 s on 16 vCPUs (Intel Xeon).", "r²SCAN+rVV10 potentials and edges of a bulk crystal in our DFT code, 2 runs (8 to 12 atoms): 4 s each on 16 vCPUs (AMD EPYC).", "HSE06 band edges of a bulk crystal in our DFT code, 2 runs (8 to 12 atoms): 5 to 22 s each on 16 vCPUs (AMD EPYC).", "r²SCAN+rVV10 relaxation of a slab in our DFT code, 3 runs (126 to 254 atoms): 80 to 570 s each on 16 vCPUs (Intel Xeon).", "r²SCAN+rVV10 single point of a slab in our DFT code, 3 runs (126 to 254 atoms): 50 to 520 s each on 16 vCPUs (Intel Xeon)."]}